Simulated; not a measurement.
{"material": "Pm-3m PbTiO₃(100) on Fm-3m GeTe(100)", "family": "junctions of semiconductors and insulators", "design": {"substrate": "GeTe Fm-3m", "film": "PbTiO3 Pm-3m", "fit": 1}, "method": "One abrupt interface between two stoichiometric slabs in vacuum, at 0 K, with the film strained to the substrate. Indices are on the axes of each space group's standard setting. Each crystal was relaxed beforehand in r²SCAN+rVV10 in VASP. The learned potential PET-MAD ranked its faces and endings, and with D3 chose the arrangement, and but for magnetic metals and some other magnets set the film's thinning and inner displacements and each slab's far face, which DFT holds as they are. r²SCAN+rVV10 in our DFT code (PAW, 480 eV, dipole correction) relaxed up to 6 Å on each side of the interface, and the same atoms of each slab alone, for up to three pairs of endings. The values are those of the pair with the highest work of separation less the cost of its two cuts, which is the potential's less what the bare slabs gain in DFT. Band edges are those of the unstrained bulk crystals in HSE06, plus any spin–orbit shift from r²SCAN in VASP, lined up by the atoms' potentials in each slab's middle, and followed to the interface along any field there.", "check_against_measurements": {"summary": "The valence offsets were compared with published measurements on 103 pairs, whatever face was measured, and the conduction offsets on 40, many of them derived from measured gaps. They were 0.91 and 0.93 eV off (root mean square). Half of the valence offsets were within 0.38 eV, but 19 missed by over 1 eV, and the worst by 3.9 eV. Sorted afterwards, those with a face that is said to be made neutral by a partly filled plane, or with a warning of a field, did no better than predicting no change, and those with a gap of over 6 eV were about 1.2 eV off. The work and the dipole are unchecked. About a fifth of the library was added after this comparison: most of its magnets, ordered alloys and semimetals, every crystal of over 24 atoms, and those with Pr, Nd or a noble gas.", "properties": {"valence offset": {"bar": "missed, with a mean error in a change of 0.92 eV, against a bar of 0.35 and 1.76 for predicting no change", "least_change_taken_as_resolved": "0.95 eV"}, "conduction offset": {"bar": "missed, with a mean error in a change of 0.70 eV, against a bar of 0.35 and 1.42 for predicting no change", "least_change_taken_as_resolved": "0.95 eV"}}}, "known_limit": "Our DFT code often warns that a k-mesh, which is shifted off Γ, lacks the crystal's symmetry. For 107 bulk crystals with that warning, the HSE06 gaps were within 0.1 eV of VASP's. Its effect on the slabs is untested.", "warnings": ["Spin–orbit coupling may close or invert GeTe's gap, which these edges don't allow for, so they may be out by a few tenths of an eV.", "Nothing tests how far the two crystals would react in time, or whether this interface could be grown. Other faces, endings or oxygen contents can give very different values."], "caution": "Some of these results are doubtful; see the notes after them.", "substrate": {"formula": "GeTe", "space_group": "Fm-3m", "lattice_lengths_A": [5.945, 5.945, 5.945], "face": "(100)", "cells_in_the_ending": 1, "outer_planes_before_relaxing": "GeTe, GeTe at 3.0 Å", "on_the_relaxed_bare_face": "each element's outermost atom lies at a depth of 0.0 Å for Te and 0.2 Å for Ge", "hse06_gap_eV": 0.28, "r2scan_rvv10_gap_without_spin_orbit_coupling_eV": 0.12, "spin_orbit_coupling_included": true, "bare_ionisation_energy_eV": 4.28, "bare_electron_affinity_eV": 4.0}, "film": {"formula": "PbTiO3", "space_group": "Pm-3m", "lattice_lengths_A": [3.93, 3.93, 3.93], "face": "(100)", "cells_in_the_ending": 1, "outer_planes_before_relaxing": "PbO, TiO₂ at 2.0 Å", "on_the_relaxed_bare_face": "each element's outermost atom lies at a depth of 0.0 Å for Pb, 0.6 Å for O and 2.6 Å for Ti", "note": "The lattice lengths are the unstrained crystal's, and the bare levels the strained film's.", "hse06_gap_eV": 2.71, "r2scan_rvv10_gap_without_spin_orbit_coupling_eV": 1.91, "spin_orbit_coupling_included": true, "bare_ionisation_energy_eV": 4.87, "bare_electron_affinity_eV": 2.17}, "fit": "5 cells of PbTiO₃(100) on 4 of GeTe(100), with [02-1] along [011], in 70.7 Å² and 189 atoms; the film is strained by −4.3% and −4.3% in the plane and +4.0% along its normal", "values": {"valence_offset_eV": -2.07, "conduction_offset_eV": 0.36, "work_of_separation_J_per_m2": 0.64, "shortest_distance_across_A": 1.83, "interface_dipole_eV": -1.48, "alignment": "straddling (type I), with the lower conduction edge in GeTe and the higher valence edge in GeTe"}, "standard_errors": {}, "definitions": {"valence_offset_eV": "The film's valence edge less the substrate's.", "conduction_offset_eV": "The film's conduction edge less the substrate's.", "work_of_separation_J_per_m2": "The energy to part the interface into two relaxed slabs, with the film still strained.", "shortest_distance_across_A": "The shortest distance between an atom of the substrate and one of the film.", "interface_dipole_eV": "How far joining raises the film's levels against the substrate's, from where a common vacuum level puts them."}, "search": ["the learned potential PET-MAD, with D3's dispersion, relaxed 32 placings of 2 pairs of endings, and has a work of separation of 0.67 J/m² for this one", "GeTe ends, before relaxing and in one cell of its face, in GeTe, GeTe at 3.0 Å", "PbTiO₃ ends, before relaxing and in one cell of its face, in PbO, TiO₂ at 2.0 Å"], "other_endings": ["in the same DFT with PbTiO₃ ending in TiO₂, PbO at 2.0 Å, which ranks 0.07 J/m² behind: valence offset −2.77 eV, conduction offset −0.35 eV, dipole −0.47 eV and work of separation 0.57 J/m², with a bare ionisation energy of 6.58 eV for PbTiO₃ and O–Ge nearest across (its joined cell's furthest atom, of O, moved 0.72 Å; less sure, for charge in r²SCAN's own bands)"], "bonding": "shortest distance across 1.83 Å (O–Ge, the film's atom first); contacts within 1.17 times their covalent radii and 0.7 Å of both atoms' shortest: O–Ge 1.4 per nm² at 1.83 Å, Pb–Ge 1.4 per nm² at 2.97 Å", "structure": {"cell_A": [[8.407, 0.0, 0.0], [0.0, 8.407, 0.0], [0.0, 0.0, 56.0]], "symbols": "Ge Te Ge Te Ge Te Ge Te Ge Te Ge Te Ge Te Ge Te Ge Te Ge Te Ge Te Ge Te Ge Te Ge Te Ge Te Ge Te Ge Te Ge Te Ge Te Ge Te Ge Te Ge Te Ge Te Ge Te Ge Te Ge Te Ge Te Ge Te Ge Te Ge Te Ge Te Ge Te Ti O O Pb O Ti O O Pb O Ti O O Pb O Ti O O Pb O Ti O O Pb O Ti O O Pb O Ti O O Pb O Ti O O Pb O Ti O O Pb O Ti O O Pb O Ti O O Pb O Ti O O Pb O Ti O O Pb O Ti O O Pb O Ti O O Pb O Ti O O Pb O Ti O O Pb O Ti O O Pb O Ti O O Pb O Ti O O Pb O Ti O O Pb O Ti O O Pb O Ti O O Pb O Ti O O Pb O Ti O O Pb O", "substrate_atoms": 64, "positions_from_the_learned_potential_A": [[2.1, 2.27, 6.86], [0.0, 8.29, 6.68], [8.4, 0.09, 9.52], [2.1, 2.0, 9.64], [2.1, 2.1, 12.66], [0.0, 0.0, 12.66], [0.0, 0.0, 15.63], [2.1, 2.1, 15.63], [2.1, 2.1, 18.61], [0.0, 0.0, 18.61], [0.0, 0.0, 21.58], [2.1, 2.1, 21.58], [2.11, 2.17, 24.65], [8.4, 8.33, 24.63], [8.4, 0.21, 27.39], [2.05, 2.04, 27.55], [2.1, 6.47, 6.86], [0.0, 4.08, 6.68], [8.4, 4.3, 9.52], [2.1, 6.2, 9.64], [2.1, 6.31, 12.66], [0.0, 4.2, 12.66], [0.0, 4.2, 15.63], [2.1, 6.31, 15.63], [2.1, 6.31, 18.61], [0.0, 4.2, 18.61], [0.0, 4.2, 21.58], [2.1, 6.31, 21.58], [2.13, 6.45, 24.61], [8.4, 4.1, 24.54], [8.38, 4.36, 27.27], [2.12, 6.21, 27.53], [6.31, 2.27, 6.86], [4.2, 8.29, 6.68], [4.2, 0.09, 9.52], [6.31, 2.0, 9.64], [6.31, 2.1, 12.66], [4.2, 0.0, 12.66], [4.2, 0.0, 15.63], [6.31, 2.1, 15.63], [6.31, 2.1, 18.61], [4.2, 0.0, 18.61], [4.2, 0.0, 21.58], [6.31, 2.1, 21.58], [6.26, 2.17, 24.66], [4.2, 8.34, 24.51], [4.16, 0.14, 28.14], [6.34, 2.04, 27.54], [6.31, 6.47, 6.86], [4.2, 4.08, 6.68], [4.2, 4.3, 9.52], [6.31, 6.2, 9.64], [6.31, 6.31, 12.66], [4.2, 4.2, 12.66], [4.2, 4.2, 15.63], [6.31, 6.31, 15.63], [6.31, 6.31, 18.61], [4.2, 4.2, 18.61], [4.2, 4.2, 21.58], [6.31, 6.31, 21.58], [6.25, 6.45, 24.62], [4.19, 4.12, 24.63], [4.19, 4.38, 27.39], [6.27, 6.22, 27.52], [0.88, 6.74, 49.13], [2.55, 7.53, 49.31], [0.0, 8.37, 49.32], [1.73, 0.87, 47.36], [0.86, 6.7, 47.25], [0.88, 6.73, 45.17], [2.55, 7.53, 45.2], [0.0, 8.38, 45.2], [1.71, 0.83, 43.18], [0.87, 6.72, 43.18], [0.87, 6.72, 41.14], [2.55, 7.56, 41.14], [0.03, 8.4, 41.14], [1.71, 0.83, 39.1], [0.87, 6.72, 39.1], [0.87, 6.72, 37.06], [2.55, 7.56, 37.06], [0.03, 8.4, 37.06], [1.56, 0.89, 35.07], [0.88, 6.85, 35.03], [0.83, 6.67, 32.9], [2.6, 7.57, 32.56], [8.4, 8.39, 32.78], [1.84, 0.82, 30.9], [0.73, 6.38, 31.03], [2.56, 3.38, 49.13], [4.23, 4.16, 49.31], [1.68, 5.01, 49.32], [3.42, 5.92, 47.36], [2.54, 3.33, 47.25], [2.56, 3.37, 45.17], [4.23, 4.17, 45.2], [1.68, 5.01, 45.2], [3.39, 5.87, 43.18], [2.55, 3.35, 43.18], [2.55, 3.35, 41.14], [4.23, 4.19, 41.14], [1.71, 5.03, 41.14], [3.39, 5.87, 39.1], [2.55, 3.35, 39.1], [2.55, 3.35, 37.06], [4.23, 4.19, 37.06], [1.71, 5.03, 37.06], [3.35, 5.73, 35.08], [2.66, 3.35, 35.02], [2.5, 3.36, 32.86], [4.24, 4.2, 32.77], [1.79, 5.08, 33.17], [3.19, 5.81, 30.94], [2.23, 3.52, 31.01], [5.92, 5.06, 49.13], [7.59, 5.84, 49.31], [5.04, 6.69, 49.32], [6.78, 7.6, 47.36], [5.9, 5.01, 47.25], [5.92, 5.05, 45.17], [7.59, 5.85, 45.2], [5.04, 6.69, 45.2], [6.75, 7.56, 43.18], [5.91, 5.03, 43.18], [5.91, 5.03, 41.14], [7.59, 5.87, 41.14], [5.07, 6.72, 41.14], [6.75, 7.56, 39.1], [5.91, 5.03, 39.1], [5.91, 5.03, 37.06], [7.59, 5.87, 37.06], [5.07, 6.72, 37.06], [6.87, 7.5, 35.07], [5.8, 5.03, 35.05], [5.95, 4.99, 32.82], [7.57, 5.91, 33.22], [5.1, 6.78, 32.63], [6.8, 7.35, 30.88], [6.31, 5.01, 31.01], [7.61, 1.7, 49.13], [0.87, 2.48, 49.31], [6.73, 3.33, 49.32], [0.05, 4.24, 47.36], [7.58, 1.65, 47.25], [7.6, 1.68, 45.17], [0.87, 2.49, 45.2], [6.73, 3.33, 45.2], [0.03, 4.19, 43.18], [7.59, 1.67, 43.18], [7.59, 1.67, 41.14], [0.87, 2.51, 41.14], [6.75, 3.35, 41.14], [0.03, 4.19, 39.1], [7.59, 1.67, 39.1], [7.59, 1.67, 37.06], [0.87, 2.51, 37.06], [6.75, 3.35, 37.06], [8.4, 4.15, 34.91], [7.6, 1.58, 35.06], [7.6, 1.71, 32.76], [0.88, 2.48, 33.16], [6.73, 3.34, 33.21], [0.03, 4.13, 30.21], [7.64, 2.03, 30.97], [4.24, 0.01, 49.13], [5.91, 0.8, 49.31], [3.36, 1.64, 49.32], [5.1, 2.55, 47.36], [4.22, 8.38, 47.25], [4.24, 0.0, 45.17], [5.91, 0.81, 45.2], [3.36, 1.65, 45.2], [5.07, 2.51, 43.18], [4.23, 8.4, 43.18], [4.23, 8.4, 41.14], [5.91, 0.83, 41.14], [3.39, 1.67, 41.14], [5.07, 2.51, 39.1], [4.23, 8.4, 39.1], [4.23, 8.4, 37.06], [5.91, 0.83, 37.06], [3.39, 1.67, 37.06], [5.15, 2.62, 35.07], [4.23, 8.4, 34.92], [4.25, 8.38, 33.13], [5.82, 0.88, 32.58], [3.37, 1.61, 32.54], [5.09, 2.38, 30.85], [4.12, 0.25, 29.96]], "relaxed_positions_A": [[2.1, 2.27, 6.86], [0.0, 8.29, 6.68], [8.4, 0.09, 9.52], [2.1, 2.0, 9.64], [2.1, 2.1, 12.66], [0.0, 0.0, 12.66], [0.0, 0.0, 15.63], [2.1, 2.1, 15.63], [2.1, 2.1, 18.61], [0.0, 0.0, 18.61], [0.0, 0.0, 21.58], [2.1, 2.1, 21.58], [2.07, 2.2, 24.67], [8.4, 8.43, 24.61], [8.35, 0.2, 27.35], [2.06, 2.15, 27.54], [2.1, 6.47, 6.86], [0.0, 4.08, 6.68], [8.4, 4.3, 9.52], [2.1, 6.2, 9.64], [2.1, 6.31, 12.66], [0.0, 4.2, 12.66], [0.0, 4.2, 15.63], [2.1, 6.31, 15.63], [2.1, 6.31, 18.61], [0.0, 4.2, 18.61], [0.0, 4.2, 21.58], [2.1, 6.31, 21.58], [2.1, 6.46, 24.64], [8.41, 4.2, 24.49], [8.32, 4.39, 27.21], [2.09, 6.32, 27.54], [6.31, 2.27, 6.86], [4.2, 8.29, 6.68], [4.2, 0.09, 9.52], [6.31, 2.0, 9.64], [6.31, 2.1, 12.66], [4.2, 0.0, 12.66], [4.2, 0.0, 15.63], [6.31, 2.1, 15.63], [6.31, 2.1, 18.61], [4.2, 0.0, 18.61], [4.2, 0.0, 21.58], [6.31, 2.1, 21.58], [6.22, 2.19, 24.65], [4.2, 8.42, 24.49], [4.13, 0.15, 28.11], [6.33, 2.14, 27.52], [6.31, 6.47, 6.86], [4.2, 4.08, 6.68], [4.2, 4.3, 9.52], [6.31, 6.2, 9.64], [6.31, 6.31, 12.66], [4.2, 4.2, 12.66], [4.2, 4.2, 15.63], [6.31, 6.31, 15.63], [6.31, 6.31, 18.61], [4.2, 4.2, 18.61], [4.2, 4.2, 21.58], [6.31, 6.31, 21.58], [6.22, 6.48, 24.63], [4.19, 4.22, 24.61], [4.13, 4.38, 27.35], [6.28, 6.32, 27.52], [0.88, 6.72, 49.13], [2.55, 7.51, 49.31], [0.0, 8.35, 49.31], [1.74, 0.85, 47.36], [0.86, 6.68, 47.25], [0.88, 6.71, 45.16], [2.55, 7.52, 45.2], [0.0, 8.36, 45.19], [1.71, 0.81, 43.18], [0.87, 6.7, 43.18], [0.87, 6.7, 41.14], [2.55, 7.54, 41.14], [0.03, 8.38, 41.14], [1.71, 0.81, 39.09], [0.87, 6.7, 39.09], [0.87, 6.7, 37.05], [2.55, 7.54, 37.05], [0.03, 8.38, 37.05], [1.57, 0.87, 35.05], [0.89, 6.83, 35.02], [0.83, 6.65, 32.88], [2.61, 7.54, 32.52], [8.41, 8.38, 32.76], [1.84, 0.81, 30.86], [0.71, 6.33, 31.02], [2.56, 3.36, 49.13], [4.23, 4.14, 49.31], [1.68, 4.99, 49.31], [3.42, 5.9, 47.36], [2.54, 3.31, 47.25], [2.56, 3.35, 45.16], [4.23, 4.15, 45.2], [1.68, 4.99, 45.19], [3.39, 5.86, 43.18], [2.55, 3.33, 43.18], [2.55, 3.33, 41.14], [4.23, 4.17, 41.14], [1.71, 5.01, 41.14], [3.39, 5.86, 39.09], [2.55, 3.33, 39.09], [2.55, 3.33, 37.05], [4.23, 4.17, 37.05], [1.71, 5.01, 37.05], [3.35, 5.72, 35.06], [2.67, 3.33, 35.02], [2.5, 3.33, 32.84], [4.24, 4.17, 32.74], [1.8, 5.06, 33.16], [3.19, 5.78, 30.91], [2.2, 3.51, 31.0], [5.93, 5.04, 49.13], [7.59, 5.83, 49.31], [5.05, 6.67, 49.31], [6.78, 7.58, 47.36], [5.9, 4.99, 47.25], [5.92, 5.03, 45.16], [7.59, 5.83, 45.2], [5.05, 6.68, 45.19], [6.76, 7.54, 43.18], [5.91, 5.01, 43.18], [5.91, 5.01, 41.14], [7.6, 5.86, 41.14], [5.07, 6.7, 41.14], [6.76, 7.54, 39.09], [5.91, 5.01, 39.09], [5.91, 5.01, 37.05], [7.6, 5.86, 37.05], [5.07, 6.7, 37.05], [6.87, 7.48, 35.05], [5.8, 5.02, 35.05], [5.96, 4.97, 32.81], [7.58, 5.9, 33.22], [5.12, 6.77, 32.6], [6.82, 7.3, 30.84], [6.34, 4.97, 31.0], [7.61, 1.68, 49.13], [0.87, 2.46, 49.31], [6.73, 3.31, 49.31], [0.05, 4.22, 47.36], [7.58, 1.63, 47.25], [7.6, 1.67, 45.16], [0.87, 2.47, 45.2], [6.73, 3.31, 45.19], [0.03, 4.17, 43.18], [7.6, 1.65, 43.18], [7.6, 1.65, 41.14], [0.87, 2.49, 41.14], [6.76, 3.33, 41.14], [0.03, 4.17, 39.09], [7.6, 1.65, 39.09], [7.6, 1.65, 37.05], [0.87, 2.49, 37.05], [6.76, 3.33, 37.05], [8.41, 4.13, 34.92], [7.6, 1.56, 35.06], [7.6, 1.7, 32.75], [0.88, 2.46, 33.16], [6.74, 3.33, 33.21], [0.04, 4.1, 30.16], [7.66, 2.03, 30.97], [4.24, -0.01, 49.13], [5.91, 0.78, 49.31], [3.36, 1.62, 49.31], [5.1, 2.54, 47.36], [4.22, 8.36, 47.25], [4.24, -0.02, 45.16], [5.91, 0.79, 45.2], [3.36, 1.63, 45.19], [5.07, 2.49, 43.18], [4.23, 8.38, 43.18], [4.23, 8.38, 41.14], [5.91, 0.81, 41.14], [3.39, 1.65, 41.14], [5.07, 2.49, 39.09], [4.23, 8.38, 39.09], [4.23, 8.38, 37.05], [5.91, 0.81, 37.05], [3.39, 1.65, 37.05], [5.15, 2.6, 35.04], [4.23, 8.38, 34.9], [4.25, 8.36, 33.09], [5.82, 0.88, 32.57], [3.35, 1.59, 32.52], [5.11, 2.36, 30.82], [4.1, 0.26, 29.94]], "largest_force_eV_per_A": 0.068}, "notes_on_the_results": {"warnings": ["In the slab of PbTiO₃, the elements' potentials have shifted from the bulk's by amounts that differ by 0.50 eV, and their mean places its edges.", "The crystals have begun to react or mix, and the values include that. These atoms have lost at least half of their shortest bonds to their own crystal, and are bonded to the other: 1 O of PbTiO₃ (from Ti to Ge)."]}, "run_times": ["structure search with the learned potential PET-MAD and D3 (189 atoms): 674 s on 16 vCPUs (AMD EPYC).", "r²SCAN+rVV10 potentials and edges of a bulk crystal in our DFT code, 2 runs (2 to 5 atoms): 3 to 7 s each on 16 vCPUs (AMD EPYC).", "HSE06 band edges of a bulk crystal in our DFT code, 2 runs (2 to 5 atoms): 5 s each on 16 vCPUs (AMD EPYC).", "r²SCAN+rVV10 relaxation of a slab in our DFT code, 5 runs (64 to 189 atoms): 154 to 1,572 s each on 16 vCPUs (Intel Xeon).", "r²SCAN+rVV10 single point of a slab in our DFT code, 2 runs (189 atoms): 376 to 515 s each on 60 vCPUs (Intel Xeon).", "r²SCAN+rVV10 single point of a slab in our DFT code, 3 runs (64 to 125 atoms): 150 to 299 s each on 16 vCPUs (Intel Xeon)."]}